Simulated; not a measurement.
{"formula": "Sr2BiCmO6", "space_group": "P2_1/c", "property": "magnetic ordering temperature, exchange couplings and magnons", "method": {"name": "r²SCAN fit to collinear orders' energies, with a classical Monte Carlo", "program": "The DFT code and UppASD 6.0.2", "known_error": "Our tests had too few crystals with such spins to give its error."}, "notes": ["These values belong to the calculated collinear order, which may well not be the real one, and another order would have others.", "The couplings are from the energies of collinear orders, with the relaxed crystal held. 17 runs were made, in cells of up to 40 atoms. The k-meshes have 16 to 36 points.", "The Curie–Weiss temperature is much rougher than an ordering temperature, and can have the wrong sign where couplings compete.", "With the same couplings, quantum spins S would have mean-field and Curie–Weiss temperatures (S + 1)/S times as large as these classical ones.", "The remaining notes are on the crystal's structure and ground state.", "Nearly all the compounds of Cm from which the hull is built are copies of like elements' compounds, so a missing competing phase is likelier than usual.", "The ground state's band edges weren't searched for again with spin–orbit coupling, so its gap with that may be too wide. The ground state's two gaps alone don't show whether spin–orbit coupling has inverted the bands.", "The gap in r²SCAN is typically 20 to 30% too narrow, by our tests.", "With spin–orbit coupling a gap in r²SCAN is usually too narrow, unless the bands are inverted, so it needn't be nearer the real one than the gap without.", "r²SCAN can choose the wrong magnetic order, or give one to a crystal that really has none."], "caution": "Some of these results are doubtful; see the notes after them.", "structure": {"cell": {"a": 5.948, "b": 6.106, "c": 10.353, "beta": 124.84}, "sites": [["Sr", "4e", 0.2374, 0.0472, 0.7503], ["Bi", "2a", 0, 0, 0], ["Cm", "2d", 0.5, 0, 0.5], ["O", "4e", 0.1339, 0.2154, 0.4442], ["O", "4e", 0.2346, 0.6942, 0.449], ["O", "4e", 0.338, 0.0388, 0.2378]], "relaxed_in": "r²SCAN", "starting_structure": "a guess, made by putting other elements into another crystal's structure, with its cell estimated from like compounds, by learned potentials and a fit to DFT's volumes"}, "values": {"neel_temperature_K": null}, "ground_state": {"method": "r²SCAN", "program": "dft", "energy_above_hull_meV_per_atom": 0, "magnetic_order": "antiferromagnetic"}, "notes_on_the_results": {"notes": ["Because of the f moments of Cm, none of the figures below is given as a value.", "They are fitted to E = −Σ J e·e over pairs of unit vectors, so a positive J favours parallel spins. There are 6 couplings, out to 8.5 Å, which take in those of longer bonds. The fit has no separate term for one bond within that reach, at 8.52 Å, so its coupling is either missing or taken in by others. The fit misses the energies by 0.14 meV per spin, where those energies span 9.5 meV per spin. So large a misfit could hide weak couplings that matter, so the results are rough. The spins are Cm 7.0 μB, by the orders' net moments. Spin–orbit coupling is left out, and the functional describes the f moments of Cm badly, so what follows may be far from the truth. One of the orders lies 0.51 meV per spin below the calculated order.", "The chief couplings in meV, each with the first atom's number of such neighbours and how their spins lie: Cm–Cm −0.97 (2 at 5.95 Å, opposed), −1.08 (4 at 6.01 Å, half opposed), −1.02 (4 at 6.03 Å, half opposed), −1.44 (2 at 6.11 Å, opposed), −0.19 (2 at 8.50 Å, parallel), −0.36 (2 at 8.52 Å, parallel).", "All of one atom's couplings add up to: Cm +3.71 meV. In such a sum each counts as positive where it favours this order. In the model, parallel spins lie 9.0 meV per spin above this order, with the structure held.", "Cooled in UppASD, the model ends in another collinear order, 0.39 meV per spin below this order. That gain is 17.2% of the cooled state's energy. In that state the Cm–Cm pairs at 6.01 Å that are opposed in this order have a mean cosine of 0.00, and the Cm–Cm pairs at 6.01 Å that are parallel in this order have a mean cosine of 0.00.", "In a classical Monte Carlo (UppASD) the cooled state orders at 7.6 K, against 17 K in mean field. That state isn't the collinear order that was calculated. In one direction the order has next to no stiffness, so the Monte Carlo's figure depends much on the shape of the sample that was simulated, and isn't given as a value. The Curie–Weiss temperature is −55 K for these classical spins."]}, "run_times": {"this_property": ["r²SCAN single point, 16 runs (spin-polarised): from 24 s (20 atoms, 36 k-points) to 95 s (40 atoms, 16 k-points) on 16 vCPUs, summing to 14 min.", "r²SCAN single point (20 atoms, 36 k-points, spin-polarised): 1.8 min on 4 vCPUs (Intel Xeon).", "UppASD, classical Heisenberg Monte Carlo temperature scan with the model's ground state (4 spins and 32 couplings per cell, supercells of some thousands of spins): 50 s on 16 vCPUs (AMD EPYC).", "Together these used 4.1 vCPU-hours."]}}